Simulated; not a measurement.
{"formula": "Rb2Tl2PdO6", "space_group": "C2/m", "property": "Bader charges", "method": {"name": "r²SCAN, with Bader's analysis of the density", "program": "our DFT code", "known_error": "In our tests on over 100 crystals, our DFT code's and VASP's mean charges of an element differed by 0.01 e in the median, and by about 0.3 e at most, in perchlorates, where our DFT code's match a calculation with all the electrons."}, "notes": ["A Bader charge is not an oxidation state: in a salt it's usually smaller, and in an alloy it also counts how the atoms share the space.", "Our own script averages the atoms' charges, and gives any maximum of the density on a bond between two like atoms of a non-metal or metalloid to those atoms.", "The values leave out spin–orbit coupling.", "The remaining notes are on the crystal's structure and ground state.", "In our tests on compounds of Rh, Ir, Pd, Pt or Au with oxygen or a halogen, the gap in r²SCAN was typically 30 to 50% narrower than HSE06's, which may itself be too wide."], "structure": {"cell": {"a": 5.802, "b": 9.887, "c": 6.755, "beta": 106.86}, "sites": [["Rb", "4g", 0, 0.1696, 0], ["Tl", "4h", 0, 0.3348, 0.5], ["Pd", "2c", 0, 0, 0.5], ["O", "4i", 0.2365, 0, 0.3324], ["O", "8j", 0.2047, 0.149, 0.669]], "relaxed_in": "r²SCAN", "starting_structure": "a guess, made by putting other elements into another crystal's structure, and relaxing or resizing it with learned potentials"}, "values": {"mean_charges_e": {"Rb": 0.86, "Tl": 1.49, "Pd": 1.49, "O": -1.03}, "mean_basin_volumes_Å3": {"Rb": 24.2, "Tl": 16.8, "Pd": 11.2, "O": 14.4}}, "ground_state": {"method": "r²SCAN", "program": "our DFT code", "energy_above_hull_meV_per_atom": 0, "magnetic_order": "none"}, "notes_on_the_results": {"notes": ["The basins leave out 3% of the cell, where the density is under 0.001 electrons per bohr³."]}, "run_times": {"this_property": ["Our DFT code, r²SCAN single point with Bader charges (11 atoms, 192 k-points): 27 s on 4 vCPUs (Intel Xeon)."]}}